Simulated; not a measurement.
{"formula": "Tl5Te2At", "space_group": "I4/mcm", "property": "Bader charges", "method": {"name": "r²SCAN+rVV10, with Bader's analysis of the density", "program": "our DFT code", "known_error": "In our tests on over 100 crystals, our DFT code's and VASP's mean charges of an element differed by 0.01 e in the median, and by about 0.3 e at most, in perchlorates, where our DFT code's match a calculation with all the electrons."}, "notes": ["A Bader charge is not an oxidation state: in a salt it's usually smaller, and in an alloy it also counts how the atoms share the space.", "Our own script averages the atoms' charges, and gives any maximum of the density on a bond between two like atoms of a non-metal or metalloid to those atoms.", "The values leave out spin–orbit coupling.", "The remaining notes are on the crystal's structure and ground state.", "Nearly all the compounds of At from which the hull is built are copies of like elements' compounds, so a missing competing phase is likelier than usual.", "Spin–orbit coupling, left out unless a result names it, is strong in At. In our r²SCAN tests it raised four astatides' formation energies by 0.2 eV per At atom, lowered KAtF₄'s by as much, and narrowed the astatides' gaps by up to 0.9 eV.", "The ground state's two gaps alone don't show whether spin–orbit coupling has inverted the bands.", "With spin–orbit coupling a gap in r²SCAN+rVV10 is usually too narrow, unless the bands are inverted, so it needn't be nearer the real one than the gap without."], "caution": "The crystal's structure or ground state is in some doubt; see the notes after the results.", "values": {"mean_charges_e": {"Tl": 0.4, "Te": -0.75, "At": -0.5}, "mean_basin_volumes_Å3": {"Tl": 31.1, "Te": 39.2, "At": 45.0}}, "structure": {"cell": {"a": 9.056, "c": 13.612}, "sites": [["Tl", "4c", 0, 0, 0], ["Tl", "16l", 0.143, 0.643, 0.1472], ["Te", "8h", 0.3399, 0.8399, 0], ["At", "4a", 0, 0, 0.25]], "relaxed_in": "r²SCAN+rVV10", "starting_structure": "a guess, made by putting other elements into another crystal's structure, with its cell estimated from like compounds, by learned potentials and a fit to DFT's volumes"}, "ground_state": {"method": "r²SCAN+rVV10", "program": "our DFT code", "energy_above_hull_meV_per_atom": 0, "magnetic_order": "none"}, "notes_on_the_results": {"notes": ["The remaining notes are on the crystal's structure and ground state.", "In r²SCAN+rVV10, a gap as narrow as this crystal's is often half the real one, or less."]}, "run_times": {"this_property": ["Our DFT code, r²SCAN+rVV10 single point with Bader charges (16 atoms, 75 k-points): 89 s on 4 vCPUs (Intel Xeon)."]}}